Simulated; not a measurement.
{"material": "P4₂/mnm MgF₂(100) on P-4m2 Si₃Ge(112) [diamond structure (110)]", "family": "junctions of semiconductors and insulators", "design": {"substrate": "Si3Ge", "film": "MgF2", "fit": 1}, "method": "One abrupt interface between two stoichiometric slabs in vacuum, at 0 K, with the film strained to the substrate. Indices are on the axes of each space group's standard setting. Each crystal was relaxed beforehand in r²SCAN+rVV10 in VASP. The learned potential PET-MAD ranked its faces and endings, and with D3 chose the arrangement, and but for magnetic metals and some other magnets set the film's thinning and inner displacements and each slab's far face, which DFT holds as they are. r²SCAN+rVV10 in our DFT code (PAW, 480 eV, dipole correction) relaxed up to 6 Å on each side of the interface, and the same atoms of each slab alone, for up to three pairs of endings. The values are those of the pair with the highest work of separation less the cost of its two cuts, which is the potential's less what the bare slabs gain in DFT. Band edges are those of the unstrained bulk crystals in HSE06, plus any spin–orbit shift from r²SCAN in VASP, lined up by the atoms' potentials in each slab's middle, and followed to the interface along any field there.", "check_against_measurements": {"summary": "The valence offsets were compared with published measurements on 103 pairs, whatever face was measured, and the conduction offsets on 40, many of them derived from measured gaps. They were 0.91 and 0.93 eV off (root mean square). Half of the valence offsets were within 0.38 eV, but 19 missed by over 1 eV, and the worst by 3.9 eV. Sorted afterwards, those with a face that is said to be made neutral by a partly filled plane, or with a warning of a field, did no better than predicting no change, and those with a gap of over 6 eV were about 1.2 eV off. The work and the dipole are unchecked. About a fifth of the library was added after this comparison: most of its magnets, ordered alloys and semimetals, every crystal of over 24 atoms, and those with Pr, Nd or a noble gas.", "properties": {"valence offset": {"bar": "missed, with a mean error in a change of 0.92 eV, against a bar of 0.35 and 1.76 for predicting no change", "least_change_taken_as_resolved": "0.95 eV"}, "conduction offset": {"bar": "missed, with a mean error in a change of 0.70 eV, against a bar of 0.35 and 1.42 for predicting no change", "least_change_taken_as_resolved": "0.95 eV"}}}, "warnings": ["Si₃Ge is a small ordered cell, which stands for a crystal whose mixed atoms are usually disordered. Its gap and band edges may differ from a random one's by a few tenths of an eV.", "Nothing tests how far the two crystals would react in time, or whether this interface could be grown. Other faces, endings or oxygen contents can give very different values."], "caution": "Some of these results are doubtful; see the notes after them.", "substrate": {"formula": "Si3Ge", "space_group": "P-4m2", "lattice_lengths_A": [3.868, 3.868, 5.496], "face": "(112)", "cells_in_the_ending": 1, "outer_planes_before_relaxing": "Si₃Ge, Si₃Ge at 2.0 Å", "on_the_relaxed_bare_face": "each element's outermost atom lies at a depth of 0.0 Å for Ge and 0.3 Å for Si", "hse06_gap_eV": 0.82, "r2scan_rvv10_gap_without_spin_orbit_coupling_eV": 0.47, "spin_orbit_coupling_included": true, "bare_ionisation_energy_eV": 5.23, "bare_electron_affinity_eV": 4.41}, "film": {"formula": "MgF2", "space_group": "P4_2/mnm", "lattice_lengths_A": [4.586, 4.586, 3.027], "face": "(100)", "cells_in_the_ending": 1, "outer_planes_before_relaxing": "F, Mg at 0.9 Å, F at 1.8 Å, F at 2.3 Å", "on_the_relaxed_bare_face": "each element's outermost atom lies at a depth of 0.0 Å for F and 0.9 Å for Mg", "note": "The lattice lengths are the unstrained crystal's, and the bare levels the strained film's.", "hse06_gap_eV": 9.63, "r2scan_rvv10_gap_without_spin_orbit_coupling_eV": 8.14, "spin_orbit_coupling_included": false, "bare_ionisation_energy_eV": 11.27, "bare_electron_affinity_eV": 1.64}, "fit": "3 cells of MgF₂(100) on 1 of Si₃Ge(112), with [01-1] along [1-10], in 42.4 Å² and 124 atoms; the film is strained by +4.5% and −2.5% in the plane and −0.3% along its normal", "values": {"valence_offset_eV": -6.85, "conduction_offset_eV": 1.96, "work_of_separation_J_per_m2": 0.64, "shortest_distance_across_A": 1.73, "interface_dipole_eV": -0.81, "alignment": "straddling (type I), with the lower conduction edge in Si₃Ge and the higher valence edge in Si₃Ge"}, "standard_errors": {}, "definitions": {"valence_offset_eV": "The film's valence edge less the substrate's.", "conduction_offset_eV": "The film's conduction edge less the substrate's.", "work_of_separation_J_per_m2": "The energy to part the interface into two relaxed slabs, with the film still strained.", "shortest_distance_across_A": "The shortest distance between an atom of the substrate and one of the film.", "interface_dipole_eV": "How far joining raises the film's levels against the substrate's, from where a common vacuum level puts them."}, "search": ["the learned potential PET-MAD, with D3's dispersion, relaxed 32 placings, and has a work of separation of 0.70 J/m² for this one", "Si₃Ge ends, before relaxing and in one cell of its face, in Si₃Ge, Si₃Ge at 2.0 Å", "MgF₂ ends, before relaxing and in one cell of its face, in F, Mg at 0.9 Å, F at 1.8 Å, F at 2.3 Å", "Si₃Ge's indices are on its ordered cell's axes, and its (112) is the (110) face of its parent diamond structure", "the far face of Si₃Ge, away from the interface, is capped with hydrogen, which the count of atoms includes"], "other_endings": [], "bonding": "shortest distance across 1.73 Å (F–Si, the film's atom first); contacts within 1.17 times their covalent radii and 0.7 Å of both atoms' shortest: F–Si 4.7 per nm² at 1.73–1.75 Å, Mg–Ge 2.4 per nm² at 2.61 Å, Mg–Si 2.4 per nm² at 2.62 Å", "structure": {"cell_A": [[5.47, 0.0, 0.0], [0.0, 7.754, 0.0], [0.0, 0.0, 56.0]], "symbols": "Si Ge Si Si Si Ge Si Si Si Ge Si Si Si Ge Si Si Si Ge Si Si Si Ge Si Si Si Ge Si Si Si Ge Si Si Si Ge Si Si Si Ge Si Si Si Ge Si Si Si Ge Si Si H H H H F Mg F F Mg F F Mg F F Mg F F Mg F F Mg F F Mg F F Mg F F Mg F F Mg F F Mg F F Mg F F Mg F F Mg F F Mg F F Mg F F Mg F F Mg F F Mg F F Mg F F Mg F F Mg F F Mg F F Mg F", "substrate_atoms": 52, "positions_from_the_learned_potential_A": [[1.41, 3.8, 8.1], [2.72, 5.78, 8.12], [2.72, 1.87, 8.13], [1.35, 7.72, 8.14], [4.11, 1.85, 10.02], [0.01, 3.82, 10.03], [5.47, 7.69, 10.05], [4.1, 5.77, 10.06], [1.37, 7.66, 11.95], [2.73, 1.87, 11.97], [2.74, 5.75, 11.98], [1.37, 3.84, 12.0], [4.1, 5.72, 13.89], [0.0, 7.68, 13.91], [0.0, 3.8, 13.91], [4.1, 1.89, 13.93], [1.37, 3.79, 15.83], [2.74, 5.75, 15.85], [2.74, 1.88, 15.85], [1.37, 7.71, 15.87], [4.1, 1.86, 17.77], [0.0, 3.82, 17.79], [0.0, 7.7, 17.79], [4.1, 5.78, 17.81], [1.37, 7.69, 19.71], [2.74, 1.89, 19.72], [2.74, 5.77, 19.72], [1.37, 3.85, 19.74], [4.1, 5.76, 21.64], [0.0, 7.72, 21.66], [0.0, 3.84, 21.66], [4.1, 1.92, 21.68], [1.37, 3.83, 23.58], [2.74, 5.79, 23.6], [2.74, 1.91, 23.6], [1.37, 7.75, 23.62], [4.08, 1.87, 25.53], [5.45, 3.82, 25.52], [0.01, 7.74, 25.55], [4.12, 5.82, 25.55], [1.33, 7.71, 27.51], [2.77, 1.89, 27.55], [2.69, 5.8, 27.4], [1.41, 3.85, 27.43], [4.15, 5.8, 29.22], [0.09, 7.67, 29.55], [5.42, 3.81, 29.25], [4.1, 1.9, 29.56], [0.53, 3.8, 6.89], [3.62, 5.8, 6.88], [3.58, 1.84, 6.91], [0.48, 7.72, 6.92], [0.93, 4.11, 49.12], [4.99, 5.05, 48.19], [5.04, 3.15, 47.35], [0.53, 5.76, 46.7], [2.2, 5.01, 45.84], [3.85, 4.24, 44.98], [1.11, 4.24, 44.42], [4.93, 5.01, 43.54], [5.12, 3.2, 42.66], [0.56, 5.79, 42.13], [2.2, 5.01, 41.26], [3.84, 4.24, 40.38], [1.1, 4.24, 39.85], [4.93, 5.01, 38.97], [5.12, 3.2, 38.09], [0.56, 5.79, 37.56], [2.2, 5.01, 36.69], [3.86, 4.27, 35.82], [1.17, 4.28, 35.15], [4.93, 5.05, 34.39], [5.03, 3.32, 33.55], [0.52, 5.84, 32.79], [2.06, 4.91, 32.09], [0.94, 4.15, 30.61], [4.57, 6.69, 49.12], [3.17, 7.64, 48.19], [3.21, 5.73, 47.35], [4.17, 0.59, 46.7], [0.38, 7.59, 45.84], [2.03, 6.83, 44.98], [4.76, 6.82, 44.42], [3.11, 7.59, 43.54], [3.3, 5.79, 42.66], [4.21, 0.62, 42.13], [0.37, 7.59, 41.26], [2.01, 6.82, 40.38], [4.75, 6.82, 39.85], [3.11, 7.59, 38.97], [3.3, 5.79, 38.09], [4.21, 0.62, 37.56], [0.37, 7.59, 36.69], [2.04, 6.81, 35.84], [4.78, 6.84, 35.22], [3.11, 7.56, 34.45], [3.23, 5.74, 33.45], [4.09, 0.47, 32.9], [0.39, 7.74, 32.14], [3.21, 5.63, 30.68], [2.75, 1.52, 49.12], [1.34, 2.47, 48.19], [1.39, 0.56, 47.35], [2.35, 3.18, 46.7], [4.02, 2.42, 45.84], [0.2, 1.66, 44.98], [2.94, 1.65, 44.42], [1.29, 2.42, 43.54], [1.47, 0.62, 42.66], [2.38, 3.2, 42.13], [4.02, 2.43, 41.26], [0.19, 1.65, 40.38], [2.93, 1.65, 39.85], [1.29, 2.42, 38.97], [1.47, 0.62, 38.09], [2.38, 3.2, 37.56], [4.02, 2.43, 36.69], [0.19, 1.65, 35.75], [2.97, 1.69, 35.2], [1.27, 2.42, 34.3], [1.48, 0.46, 33.64], [2.48, 3.19, 32.86], [4.1, 2.29, 32.18], [0.47, 1.86, 31.86]], "relaxed_positions_A": [[1.41, 3.8, 8.1], [2.72, 5.78, 8.12], [2.72, 1.87, 8.13], [1.35, 7.72, 8.14], [4.11, 1.85, 10.02], [0.01, 3.82, 10.03], [5.47, 7.69, 10.05], [4.1, 5.77, 10.06], [1.37, 7.66, 11.95], [2.73, 1.87, 11.97], [2.74, 5.75, 11.98], [1.37, 3.84, 12.0], [4.1, 5.72, 13.89], [0.0, 7.68, 13.91], [0.0, 3.8, 13.91], [4.1, 1.89, 13.93], [1.37, 3.79, 15.83], [2.74, 5.75, 15.85], [2.74, 1.88, 15.85], [1.37, 7.71, 15.87], [4.1, 1.86, 17.77], [0.0, 3.82, 17.79], [0.0, 7.7, 17.79], [4.1, 5.78, 17.81], [1.37, 7.69, 19.71], [2.74, 1.89, 19.72], [2.74, 5.77, 19.72], [1.37, 3.85, 19.74], [4.1, 5.76, 21.64], [0.0, 7.72, 21.66], [0.0, 3.84, 21.66], [4.1, 1.92, 21.68], [1.37, 3.83, 23.58], [2.74, 5.79, 23.6], [2.74, 1.91, 23.6], [1.37, 7.75, 23.62], [4.08, 1.87, 25.55], [5.45, 3.83, 25.52], [0.02, 7.75, 25.56], [4.13, 5.82, 25.54], [1.34, 7.72, 27.51], [2.77, 1.91, 27.56], [2.69, 5.81, 27.41], [1.41, 3.86, 27.43], [4.16, 5.8, 29.22], [0.09, 7.68, 29.54], [5.42, 3.81, 29.24], [4.1, 1.9, 29.56], [0.53, 3.8, 6.89], [3.62, 5.8, 6.88], [3.58, 1.84, 6.91], [0.48, 7.72, 6.92], [0.91, 4.11, 49.1], [4.97, 5.05, 48.16], [5.02, 3.14, 47.32], [0.51, 5.76, 46.67], [2.18, 5.01, 45.82], [3.84, 4.24, 44.95], [1.1, 4.24, 44.39], [4.92, 5.01, 43.51], [5.1, 3.2, 42.63], [0.54, 5.78, 42.11], [2.18, 5.01, 41.23], [3.82, 4.23, 40.35], [1.09, 4.23, 39.82], [4.92, 5.01, 38.94], [5.1, 3.2, 38.06], [0.54, 5.78, 37.53], [2.18, 5.01, 36.66], [3.86, 4.28, 35.83], [1.15, 4.26, 35.14], [4.91, 5.05, 34.38], [4.96, 3.32, 33.58], [0.5, 5.82, 32.79], [2.05, 4.92, 32.06], [0.94, 4.11, 30.62], [4.56, 6.69, 49.1], [3.15, 7.63, 48.16], [3.2, 5.73, 47.32], [4.16, 0.59, 46.67], [0.36, 7.59, 45.82], [2.01, 6.82, 44.95], [4.74, 6.82, 44.39], [3.1, 7.59, 43.51], [3.28, 5.78, 42.63], [4.19, 0.61, 42.11], [0.36, 7.59, 41.23], [2.0, 6.82, 40.35], [4.73, 6.82, 39.82], [3.1, 7.59, 38.94], [3.28, 5.78, 38.06], [4.19, 0.61, 37.53], [0.36, 7.59, 36.66], [2.04, 6.82, 35.86], [4.77, 6.82, 35.22], [3.1, 7.56, 34.44], [3.21, 5.75, 33.46], [4.08, 0.48, 32.91], [0.37, 7.71, 32.13], [3.23, 5.66, 30.69], [2.73, 1.52, 49.1], [1.33, 2.46, 48.16], [1.37, 0.56, 47.32], [2.33, 3.18, 46.67], [4.01, 2.42, 45.82], [0.19, 1.65, 44.95], [2.92, 1.65, 44.39], [1.27, 2.42, 43.51], [1.46, 0.61, 42.63], [2.37, 3.2, 42.11], [4.01, 2.42, 41.23], [0.18, 1.65, 40.35], [2.91, 1.65, 39.82], [1.27, 2.42, 38.94], [1.46, 0.61, 38.06], [2.37, 3.2, 37.53], [4.01, 2.42, 36.66], [0.17, 1.65, 35.73], [2.92, 1.68, 35.18], [1.21, 2.38, 34.19], [1.45, 0.39, 33.67], [2.47, 3.22, 32.86], [4.08, 2.3, 32.15], [0.51, 1.87, 32.0]], "largest_force_eV_per_A": 0.037}, "notes_on_the_results": {"warnings": ["Alone, the slab of Si₃Ge has states deep in its gap, as a face that isn't fully reconstructed does. Its bare levels, the dipole and the work may therefore be far from a real surface's, and so may the line-up where the crystals hardly bond.", "The joined cell has rearranged, moving an atom of F in MgF₂ by 2.7 Å, and another search could end elsewhere.", "The crystals have begun to react or mix, and the values include that. These atoms have lost at least half of their shortest bonds to their own crystal, and are bonded to the other: 2 F of MgF₂ (from Mg to Si)."]}, "run_times": ["structure search with the learned potential PET-MAD and D3 (124 atoms): 324 s on 16 vCPUs (AMD EPYC).", "r²SCAN+rVV10 potentials and edges of a bulk crystal in our DFT code, 2 runs (4 to 6 atoms): 3 to 4 s each on 16 vCPUs (AMD EPYC).", "HSE06 band edges of a bulk crystal in our DFT code, 2 runs (4 to 6 atoms): 5 to 7 s each on 16 vCPUs (AMD EPYC, Intel Xeon).", "r²SCAN+rVV10 relaxation of a slab in our DFT code, 3 runs (52 to 124 atoms): 29 to 339 s each on 16 vCPUs (AMD EPYC, Intel Xeon).", "r²SCAN+rVV10 single point of a slab in our DFT code, 3 runs (52 to 124 atoms): 51 to 156 s each on 16 vCPUs (AMD EPYC, Intel Xeon)."]}